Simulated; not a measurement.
{"formula": "CsMnN2", "space_group": "Cmce", "property": "Bader charges", "method": {"name": "r²SCAN, with Bader's analysis of the density", "program": "our DFT code", "known_error": "In our tests on over 100 crystals, our DFT code's and VASP's mean charges of an element differed by 0.01 e in the median, and by about 0.3 e at most, in perchlorates, where our DFT code's match a calculation with all the electrons."}, "notes": ["A Bader charge is not an oxidation state: in a salt it's usually smaller, and in an alloy it also counts how the atoms share the space.", "Our own script averages the atoms' charges, and gives any maximum of the density on a bond between two like atoms of a non-metal or metalloid to those atoms.", "Electrons between the atoms, as in an electride, count as an atom's unless the density has a maximum there.", "The remaining notes are on the crystal's structure and ground state.", "r²SCAN can give a metal moments that are too large, or that the real one lacks, and can choose the wrong order."], "caution": "The crystal's structure or ground state is in some doubt; see the notes after the results.", "values": {"mean_charges_e": {"Cs": 0.82, "Mn": 1.51, "N": -1.16}, "mean_basin_volumes_Å3": {"Cs": 33.8, "Mn": 8.9, "N": 16.6}}, "structure": {"cell": {"a": 5.787, "b": 13.011, "c": 8.056}, "sites": [["Cs", "8f", 0, 0.1638, 0.062], ["Mn", "8f", 0, 0.0363, 0.639], ["N", "8e", 0.25, 0.4343, 0.25], ["N", "8f", 0, 0.0913, 0.436]], "relaxed_in": "r²SCAN", "starting_structure": "a guess, made by putting other elements into another crystal's structure, and relaxing or resizing it with learned potentials"}, "ground_state": {"method": "r²SCAN", "program": "our DFT code", "energy_above_hull_meV_per_atom": 38, "magnetic_order": "antiferromagnetic"}, "notes_on_the_results": {"notes": ["The remaining notes are on the crystal's structure and ground state.", "Without a U, r²SCAN may turn an insulating nitride with moments into a metal: in our tests HSE06 opened a gap of over 0.3 eV in 12 of 40 such metals."]}, "run_times": {"this_property": ["Our DFT code, r²SCAN single point with Bader charges (16 atoms, 300 k-points, spin-polarised): 87 s on 16 vCPUs (AMD EPYC)."]}}